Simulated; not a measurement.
{"subject": "a clean grain boundary", "material": "NiAl (CsCl type)", "boundary": "Σ51 (551)[1-10] symmetric tilt boundary", "method": "Plane-wave PAW DFT in our DFT code, at 0 K, without vibrations or spin–orbit coupling. The cell is a periodic bicrystal of 124 atoms, with two equivalent boundaries about 13 Å apart. r²SCAN relaxed its atoms (to 0.01 eV/Å, from a shaken start in place of the program's test for saddles) and its third vector, with the other two held at r²SCAN's bulk lattice. The boundary's energy is the bicrystal's excess over the perfect crystal, on the same k-points in the plane. The work of separation is the energy to part one boundary into two faces in the same repeat, so it has no plastic work and no larger reconstruction. The faces are as the cut leaves them, and may keep part of the boundary. r²SCAN relaxed the faces on a coarser mesh, and their energy is on the bicrystal's. The values in PBEsol and RPBE are single points on r²SCAN's structures, scaled evenly to each method's own bulk volume. The bicrystal's mesh has 64 k-points, a Gaussian smearing of 0.15 eV is extrapolated to none, and the smooth cutoff's middle is 480 eV in r²SCAN, 450 eV in PBEsol and 450 eV in RPBE. The search for lower electronic states was on for these energies.", "search": "Potentials only proposed the structures. 2,418 trials, many with annealing, varied the grains' slide and the boundary's number of atoms, in repeats of up to 2 coincidence cells, at the crystal's own composition. Most ran on the learned potential NEP89, and the learned potential PET-MAD ranked the best. The first two searches, which were independent, did not end on the same energy. r²SCAN relaxed 5 candidates, and this is the lowest that ended soundly, or the simplest within 0.003 J/m² plus 0.7% of it. The cut is the weakest that the potential found among 119 flat and wavy ones, with the two weakest compared in r²SCAN.", "lab_check": "Our energies of conducting compounds' boundaries have no lab check, as we found no usable measurement.", "our_tests": "These are of samples from all our crystals. Of 62 boundaries searched again, about three times as long and from other seeds, 4 fell by 3 to 5% in energy and no other by over 1%. In 30, grains 1.7 times as thick changed the energy by 1.3% on average (at most 6.5%), and the excess volume by 0.03 Å (10% of its mean). Relaxing 13 again, with no symmetry and the program's own tolerances and test for saddles, left 12 within 0.5%, while one grain of the other transformed. On six, VASP's r²SCAN was within 3% of our DFT code's in the work of separation, and in the energy within 4%, or 0.003 J/m² for a twin of 0.02.", "doubts": ["Its work of separation is an upper bound, as a larger repeat or a further search may find a weaker cut.", "Some of these results are doubtful; see the notes after them."], "geometry": {"relation": "The upper grain is the lower one turned by 180° about the boundary's normal.", "disorientation_deg": 16.1, "lower_grain's_directions": {"x": "[1-10]", "y": "[1 1 -10]"}, "r²SCAN_lattice_constants_A": [2.864, 2.864, 2.864], "in_series": ["symmetric tilt about [1-10], at 163.9° (the tilt angle, which is 0° on (001))"]}, "boundary_energy_J_m2": {"r²SCAN": 1.302, "PBEsol": 1.222, "RPBE": 1.09}, "work_of_separation_J_m2": {"r²SCAN": 2.79, "PBEsol": 2.92, "RPBE": 2.27}, "agreement": "The methods agree on the sign of the boundary's energy, and span 16% of r²SCAN's value. The methods agree on the sign of the work of separation, and span 23% of r²SCAN's value.", "r²SCAN_form": {"about": "A bond joins unlike atoms within 3.1 Å, so any between like atoms go uncounted. An atom is disturbed if its nearest shells, of twelve or more atoms, lie, as a root mean square, over a tenth of the shortest bond from their places in either grain. A hole's radius is the distance from its middle to the nearest nucleus. Counts are for one boundary.", "excess_volume_A3_per_A2": 0.3, "repeat_in_coincidence_cells": 1, "repeat's_area_A2": 58.6, "the_boundary's_plane_is": "no mirror or glide plane", "disturbed_atoms_per_nm2": 39.3, "net_bonds_missing_per_nm2": 10.2, "bonds_cut_in_separation_per_nm2": 30.7, "shortest_distances_A": {"bicrystal": {"Al–Al": 2.48, "Al–Ni": 2.29, "Ni–Ni": 2.31}, "bulk": {"Al–Al": 2.86, "Al–Ni": 2.48, "Ni–Ni": 2.86}}, "roomiest_hole's_radius_A": {"bicrystal": 2.0, "bulk": 1.6}}, "r²SCAN_sites": {"about": "The 12 most disturbed of the boundary's unlike sites, and then the bulk's.", "columns": ["element", "height_over_the_boundary_A", "in_each_repeat", "bonds", "shortest_bond_A", "mean_bond_A", "voronoi_volume_A3"], "rows": [["Ni", 0.88, 1, 6, 2.35, 2.55, 11.2], ["Al", 0.18, 1, 7, 2.35, 2.67, 14.1], ["Al", -0.43, 1, 7, 2.32, 2.48, 12.9], ["Al", -2.05, 1, 6, 2.32, 2.52, 13.0], ["Ni", -0.42, 1, 8, 2.52, 2.68, 14.7], ["Ni", -2.11, 1, 9, 2.36, 2.61, 12.4], ["Ni", 1.04, 1, 6, 2.32, 2.37, 10.8], ["Ni", 2.48, 1, 7, 2.29, 2.43, 11.3], ["Al", 2.46, 1, 9, 2.38, 2.53, 12.5], ["Ni", -3.77, 1, 8, 2.32, 2.49, 11.7], ["Ni", -0.83, 1, 7, 2.31, 2.48, 11.1], ["Al", -0.94, 1, 8, 2.52, 2.7, 14.5], ["Ni", "bulk", null, 8, 2.48, 2.48, 11.7], ["Al", "bulk", null, 8, 2.48, 2.48, 11.7]]}, "r²SCAN_other_forms": [{"repeat_in_coincidence_cells": 1, "boundary_energy_J_m2": 1.299, "excess_volume_A3_per_A2": 0.25}, {"repeat_in_coincidence_cells": 2, "boundary_energy_J_m2": 1.311, "excess_volume_A3_per_A2": 0.27}], "r²SCAN_structure": {"about": "The relaxed bicrystal, in Cartesian Å. One boundary lies at z = 12.73, and the other at about 0.", "cell": [[4.05, 0.0, 0.0], [2.025, 14.461, 0.0], [0.0, 0.0, 25.468]], "atoms": ["Al 3.04 1.47 0.18", "Ni 5.06 13.69 0.88", "Ni 3.04 12.07 1.04", "Al 5.06 10.76 1.09", "Ni 3.04 9.34 1.09", "Al 5.06 7.91 1.13", "Ni 3.04 6.49 1.14", "Al 1.01 5.07 1.25", "Ni 3.04 3.66 1.38", "Al 1.01 2.34 1.98", "Al 3.04 13.98 2.46", "Ni 3.04 1.01 2.48", "Ni 5.06 12.38 2.87", "Al 3.04 10.92 3.06", "Ni 5.06 9.48 3.12", "Al 3.04 8.09 3.19", "Ni 1.01 6.71 3.33", "Al 3.04 5.33 3.39", "Ni 1.01 4.04 3.79", "Al 3.04 2.68 4.05", "Ni 1.01 1.22 4.25", "Al 5.06 14.19 4.51", "Ni 3.04 12.74 4.68", "Al 5.06 11.22 4.95", "Ni 3.04 9.75 5.14", "Al 5.06 8.38 5.26", "Ni 3.04 7.00 5.38", "Al 1.01 5.67 5.60", "Ni 3.04 4.32 5.82", "Al 1.01 2.89 6.05", "Ni 3.04 1.47 6.24", "Al 3.04 14.45 6.45", "Ni 5.06 12.98 6.65", "Al 3.04 11.53 6.83", "Ni 5.06 10.05 7.14", "Al 3.04 8.66 7.30", "Ni 5.06 7.35 7.50", "Al 3.04 6.00 7.66", "Ni 1.01 4.63 7.82", "Al 3.04 3.15 8.04", "Ni 1.01 1.68 8.25", "Al 3.04 0.20 8.42", "Ni 3.04 13.20 8.63", "Al 5.06 11.80 8.82", "Ni 3.04 10.35 8.97", "Al 5.06 9.13 9.54", "Ni 3.04 7.79 9.67", "Al 1.01 6.35 9.74", "Ni 3.04 4.99 9.81", "Al 1.01 3.47 9.91", "Ni 3.04 1.84 10.18", "Al 1.01 0.39 10.44", "Ni 5.06 13.41 10.62", "Al 3.04 11.91 10.68", "Ni 5.06 7.97 11.77", "Al 3.04 6.55 11.79", "Al 3.04 9.46 11.79", "Al 3.04 3.69 11.81", "Ni 1.01 5.10 11.82", "Ni 1.01 2.32 11.91", "Al 3.04 0.61 12.30", "Ni 5.06 11.36 12.31", "Al 3.04 12.99 12.91", "Ni 1.01 0.77 13.62", "Ni 3.04 2.39 13.78", "Al 1.01 3.70 13.82", "Ni 3.04 5.12 13.83", "Al 1.01 6.55 13.86", "Ni 3.04 7.97 13.87", "Al 5.06 9.39 13.98", "Ni 3.04 10.80 14.11", "Al 5.06 12.12 14.72", "Al 3.04 0.48 15.19", "Ni 3.04 13.45 15.22", "Ni 1.01 2.08 15.61", "Al 3.04 3.55 15.79", "Ni 1.01 4.99 15.85", "Al 3.04 6.37 15.92", "Ni 5.06 7.75 16.06", "Al 3.04 9.13 16.13", "Ni 5.06 10.42 16.53", "Al 3.04 11.78 16.78", "Ni 5.06 13.24 16.98", "Al 1.01 0.28 17.24", "Ni 3.04 1.72 17.42", "Al 1.01 3.25 17.68", "Ni 3.04 4.72 17.87", "Al 1.01 6.08 18.00", "Ni 3.04 7.47 18.12", "Al 5.06 8.79 18.33", "Ni 3.04 10.15 18.56", "Al 5.06 11.57 18.79", "Ni 3.04 12.99 18.98", "Al 3.04 0.01 19.19", "Ni 1.01 1.48 19.39", "Al 3.04 2.93 19.57", "Ni 1.01 4.41 19.87", "Al 3.04 5.80 20.03", "Ni 1.01 7.11 20.24", "Al 3.04 8.46 20.40", "Ni 5.06 9.83 20.56", "Al 3.04 11.31 20.78", "Ni 5.06 12.79 20.98", "Al 3.04 14.26 21.16", "Ni 3.04 1.26 21.36", "Al 1.01 2.66 21.55", "Ni 3.04 4.11 21.70", "Al 1.01 5.33 22.28", "Ni 3.04 6.67 22.40", "Al 5.06 8.11 22.47", "Ni 3.04 9.48 22.55", "Al 5.06 10.99 22.64", "Ni 3.04 12.62 22.91", "Al 5.06 14.07 23.17", "Ni 1.01 1.05 23.36", "Al 3.04 2.55 23.42", "Ni 1.01 6.49 24.50", "Al 3.04 5.00 24.53", "Al 3.04 7.91 24.53", "Al 3.04 10.77 24.55", "Ni 5.06 9.36 24.55", "Ni 5.06 12.14 24.64", "Al 3.04 13.86 25.04", "Ni 1.01 3.10 25.05"]}, "notes_on_the_results": {"doubts": ["The grains are distorted even in their middles (an atom's neighbours lie up to 0.15 Å from their places), so the two boundaries interact. ", "Its other forms may differ from it only in their grains' thickness."]}, "run_times": ["search for the boundary's low forms, on the learned potential NEP89 (in LAMMPS) and the learned potential PET-MAD, 4 runs: 916 to 1,801 s each on 16 vCPUs (AMD EPYC, Intel Xeon).", "r²SCAN relaxation of the bulk, in our DFT code (2 atoms): 13 s on 16 vCPUs (AMD EPYC).", "r²SCAN relaxation of one form of the boundary, with single points of it and of the perfect crystal, in our DFT code (236 atoms): 982 s on 32 vCPUs (AMD EPYC).", "r²SCAN relaxation of one form of the boundary, with single points of it and of the perfect crystal, in our DFT code, 4 runs (116 to 128 atoms): 357 to 647 s each on 16 vCPUs (AMD EPYC).", "r²SCAN single points of the bicrystal and the perfect crystal, in our DFT code, 3 runs (124 to 236 atoms): 1,003 to 5,233 s each on 32 vCPUs (AMD EPYC, Intel Xeon).", "search for the weakest cut, on the learned potential PET-MAD (124 atoms): 181 s on 16 vCPUs (AMD EPYC).", "r²SCAN relaxation and single point of the cleaved cell, in our DFT code, 2 runs (124 atoms): 1,284 to 1,590 s each on 32 vCPUs (AMD EPYC).", "PBEsol relaxation of the bulk, in our DFT code (2 atoms): 12 s on 16 vCPUs (AMD EPYC).", "PBEsol single points of the bicrystal and the perfect crystal, in our DFT code (124 atoms): 570 s on 16 vCPUs (Intel Xeon).", "PBEsol single point of the cleaved cell, in our DFT code (124 atoms): 520 s on 32 vCPUs (AMD EPYC).", "RPBE relaxation of the bulk, in our DFT code (2 atoms): 17 s on 16 vCPUs (AMD EPYC).", "RPBE single points of the bicrystal and the perfect crystal, in our DFT code (124 atoms): 921 s on 16 vCPUs (Intel Xeon).", "RPBE single point of the cleaved cell, in our DFT code (124 atoms): 578 s on 32 vCPUs (AMD EPYC)."]}